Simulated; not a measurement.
{"reaction": "MoOCl3 + CH3OH → MoO(CH3O)Cl2 + HCl", "what": "Protolysis in the gas: the CH3O of CH3OH takes the place of Cl on Mo, and that leaves with its H.", "about": "One reaction of two uncharged molecules in the gas. The first is a precursor for atomic layer or chemical vapour deposition, a fragment of one or the product of its earlier exchanges, and the other a co-reactant, etchant, by-product or radical that it may meet. Such reactions run where doses overlap, and are only analogues of those on a surface. The reaction was listed by rule, so the same pair may react faster in another way, and its molecules may never have been made. Each is taken as a monomer, though some, such as BH3 and many of Al's, dimerise. Formulas show which atoms are joined, and no multiple bonds.", "method": {"program": "PySCF 2.15.1, in Gaussian basis sets with density fitting. Elements beyond Kr have scalar-relativistic core potentials, and lighter ones no relativity.", "search": "The learned potential OrbMol-v2 searched each molecule's shapes, conformers and spins. It sought the path from random guesses with the bonds half made, and by drawing the free molecules together, and followed each saddle down on both sides. Isomers of one complex are taken to interconvert freely.", "structures": "The lowest few forms of each molecule and the lowest path's saddles were relaxed in ωB97X-D3(BJ), in def2-TZVP with def2-SVP on C and H. So were that path's intermediates, and the reactants' complex and the deepest one where the potential binds them by over 34 kJ/mol, in one whole spin. That functional also gave the harmonic vibrations (by finite differences), the dipoles, the Mayer bond orders and the Hirshfeld charges, whose free atoms are spherical, spin-restricted Hartree–Fock ones.", "energies": "Single points on those structures in def2-TZVPD, with no counterpoise correction. ωB97M-V is the main method, and each molecule has the spin that is lowest in it. Open shells are unrestricted, and so is a singlet saddle, pair's complex or molecule with a partly filled d shell, where ωB97X-D3(BJ) finds that lower. Those states were tested for stability only in that functional, from which the others start. The d⁰ molecules of Cr, Ru and Os were tested too, unless a doubt says otherwise, but are taken as open shells only where all four functionals prefer that by 8 kJ/mol or more, since exact exchange favours it. Other singlet molecules are restricted and untested. r²SCAN has no exact exchange, and usually puts barriers too low. Spin–orbit coupling is left out, but for the levels of free O, OH and halogen atoms, which are from separate first-order PBE0 runs in our DFT code.", "CCSD(T)": "On restricted Hartree–Fock orbitals with a frozen core, in def2-TZVPP, plus MP2's change on going to def2-QZVPP. It isn't extrapolated to a complete basis. Transition metals' outer s and p shells, and the d shells of Ga to Br and In to I, are correlated in these valence bases with no counterpoise correction, which overbinds their saddles and complexes (by up to 26 kJ/mol, or 39%, in a few tests in MP2).", "thermal_terms": "Ideal gases at 1 bar, of rigid rotors with unscaled harmonic vibrations, each in one conformer. The entropy of modes under about 100 cm⁻¹ is damped by Grimme's formula. All the methods share these terms.", "rates": "Transition-state theory from the free reactants over each saddle, with Eckart's tunnelling. That is in series with their meeting, as hard spheres 5 Å across, and with the products' parting, by detailed balance with such a meeting (or for a single product, with its falling apart at kT/h). They're forward rates, in the limit of high pressure, with any complex in a steady state. An error of 10 kJ/mol changes one eightfold at 300 °C. The shared entropies' error can be tenfold too, and isn't in the spread."}, "known_errors": ["Against measurements on small molecules, ωB97M-V missed three of our five marks. Its reaction enthalpies are off by 7 kJ/mol on average (8%) in 27 cases with no transition metal, which passed, and by 20 (24%) in 14 with one, which missed. Its 16 rates of abstraction are off threefold on average, which passed. Its 12 other rates are off twentyfold, and their changes between like cases by 106%, which missed. The worst are its only two of transition metals: Ti(NMe2)4 with NH3 is ten million times too slow, for no known reason, and Fe(CO)4 with H2, which changes spin, 20,000 times too fast. Its 20 activation energies are off by 7 kJ/mol (42%), which missed. In that order CCSD(T), which lacks that Ti case, is off by 6%, 16%, elevenfold, eightfold and 21%. Four more cases have no calculated rate. Nearly all the rates are of silanes and germanes, and none is of Mo, W, Ru, Rh or Ir, nor of an exchange between centres, a silylation, an addition to an oxo or a transfer of O.", "In 47 random cases with a rate, most of them small, a separate search from other random starts gave one over ten times higher in 1 (2%), by 300,000 times, and over ten times lower in 2.", "DFT refines only the potential's lowest saddle for a stage, unless that fails. "], "molecules": {"MoOCl3": {"spin": "doublet", "reacting_bonds": ["Mo–Cl 2.24 Å, order 1.09"], "charges_e": ["Mo +0.76"], "dipole_D": 0.93, "symmetry_number": 1}, "CH3OH": {"spin": "singlet", "reacting_bonds": ["H–O 0.96 Å, order 0.98"], "dipole_D": 1.78, "symmetry_number": 1}, "MoO(CH3O)Cl2": {"spin": "doublet", "reacting_bonds": ["Mo–O 1.84 Å, order 1.02"], "charges_e": ["Mo +0.81"], "dipole_D": 3.7, "symmetry_number": 1}, "HCl": {"spin": "singlet", "reacting_bonds": ["H–Cl 1.28 Å, order 0.99"], "dipole_D": 1.26, "symmetry_number": 1}}, "reaction_enthalpy_at_298_K_kJ_mol": {"ωB97M-V": -4.8, "PW6B95-D3(BJ)": 1.1, "PBE0-D3(BJ)": 1.0, "r²SCAN-D4": -3.7, "CCSD(T)": -2.7, "range": "5.9 kJ/mol, of values near zero", "signs": "too near zero to tell"}, "of_which_zero_point_kJ_mol": -9.9, "reaction_entropy_at_298_K_J_mol_K": -21.7, "ωB97M-V_reaction_free_energy_at_1_bar_kJ_mol": {"100 °C": 3.6, "200 °C": 6.1, "300 °C": 8.6, "400 °C": 11.0}, "paths": [{"whole_spin": "doublet", "tries": 64, "path": "The lowest found. A lower one may exist.", "stages": [{"no_barrier": "On the potential the free products can fall together into the reactants' complex with no barrier. ωB97X-D3(BJ) single points at 20 places on that approach, from +2 to -124 kJ/mol over those molecules in their lowest spins, show none over 4 kJ/mol, though one between two of them wouldn't show, and that functional and basis tend to bind more than ωB97M-V does."}], "lowest_complexes_found": [{"what": "the reactants' complex", "enthalpy_over_the_free_reactants_at_298_K_kJ_mol": {"ωB97M-V": -102.2, "PW6B95-D3(BJ)": -92.8, "PBE0-D3(BJ)": -94.8, "r²SCAN-D4": -95.2, "range": "9.4 kJ/mol, 10% of their mean size", "signs": "agree"}, "entropy_at_298_K_J_mol_K": -169.4, "parting": ["Mo–Cl 2.31 Å, order 0.92", "H–O 0.97 Å, order 0.93"], "forming": ["Mo–O 2.18 Å, order 0.34", "H–Cl 2.49 Å, order 0.03"], "charge_on_the_first_reactants_atoms_e": -0.23, "spin_on_them": 0.98}]}], "rates": {"no_saddle": "The methods enter only by the reaction's free energy, so their agreement says nothing of the rate's error.", "°C": [100, 200, 300, 400], "log10_rate_constant_cm3_per_molecule_and_s": {"ωB97M-V": [-10.0, -10.1, -10.2, -10.2], "PW6B95-D3(BJ)": [-10.8, -10.7, -10.7, -10.6], "PBE0-D3(BJ)": [-10.7, -10.7, -10.6, -10.6], "r²SCAN-D4": [-10.1, -10.2, -10.2, -10.3], "CCSD(T)": [-10.3, -10.3, -10.3, -10.3], "range": [0.8, 0.6, 0.5, 0.4]}, "ωB97M-V_log10_chance_per_collision": [-0.6, -0.8, -0.9, -0.9], "ωB97M-V_limited_at_300_°C_by": "the products' parting, so this is only a ceiling, and the need to line up can make the real rate far lower"}, "run_times": ["search over shapes, conformers and spins, with the learned potential OrbMol-v2, 4 runs (2 to 9 atoms): 10 to 25 s each on 4 vCPUs (AMD EPYC, Intel Xeon).", "ωB97X-D3(BJ) relaxations and vibrations, and single points in four functionals, in PySCF (5 atoms): 859 s on 16 vCPUs (AMD EPYC).", "ωB97X-D3(BJ) relaxations and vibrations, and single points in four functionals, in PySCF, 2 runs (2 to 6 atoms): 8 to 31 s each on 4 vCPUs (AMD EPYC).", "ωB97X-D3(BJ) relaxations and vibrations, and single points in four functionals, in PySCF (9 atoms): 1,160 s on 8 vCPUs (AMD EPYC).", "search for a reaction's path, with the learned potential OrbMol-v2 (11 atoms): 250 s on 16 vCPUs (AMD EPYC).", "ωB97X-D3(BJ) single points along a path, in PySCF (11 atoms): 1,593 s on 8 vCPUs (AMD EPYC).", "ωB97X-D3(BJ) relaxation of a complex, its vibrations, and single points in four functionals, in PySCF (11 atoms): 1,324 s on 8 vCPUs (AMD EPYC).", "CCSD(T) in a triple-zeta basis, and MP2 in that and a quadruple-zeta one, in PySCF, 2 runs (5 to 9 atoms): 1,049 to 3,184 s each on 16 vCPUs (AMD EPYC).", "CCSD(T) in a triple-zeta basis, and MP2 in that and a quadruple-zeta one, in PySCF, 2 runs (2 to 6 atoms): 4 to 21 s each on 4 vCPUs (AMD EPYC)."]}